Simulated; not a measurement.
{"material": "C2/m Gd₃BiO₃(20-1) on Fm-3m CaF₂(111)", "family": "junctions of semiconductors and insulators", "design": {"substrate": "CaF2", "film": "Gd3BiO3", "fit": 1}, "method": "One abrupt interface between two stoichiometric slabs in vacuum, at 0 K, with the film strained to the substrate. Indices are on the axes of each space group's standard setting. Each crystal was relaxed beforehand in r²SCAN+rVV10 in VASP. The learned potential PET-MAD ranked its faces and endings, and with D3 chose the arrangement, and but for magnetic metals and some other magnets set the film's thinning and inner displacements and each slab's far face, which DFT holds as they are. r²SCAN+rVV10 in our DFT code (PAW, 480 eV, dipole correction) relaxed up to 6 Å on each side of the interface, and the same atoms of each slab alone, for up to three pairs of endings. The values are those of the pair with the highest work of separation less the cost of its two cuts, which is the potential's less what the bare slabs gain in DFT. Band edges are those of the unstrained bulk crystals in HSE06, plus any spin–orbit shift from r²SCAN in VASP, lined up by the atoms' potentials in each slab's middle, and followed to the interface along any field there.", "check_against_measurements": {"summary": "The valence offsets were compared with published measurements on 103 pairs, whatever face was measured, and the conduction offsets on 40, many of them derived from measured gaps. They were 0.91 and 0.93 eV off (root mean square). Half of the valence offsets were within 0.38 eV, but 19 missed by over 1 eV, and the worst by 3.9 eV. Sorted afterwards, those with a face that is said to be made neutral by a partly filled plane, or with a warning of a field, did no better than predicting no change, and those with a gap of over 6 eV were about 1.2 eV off. The work and the dipole are unchecked. About a fifth of the library was added after this comparison: most of its magnets, ordered alloys and semimetals, every crystal of over 24 atoms, and those with Pr, Nd or a noble gas.", "properties": {"valence offset": {"bar": "missed, with a mean error in a change of 0.92 eV, against a bar of 0.35 and 1.76 for predicting no change", "least_change_taken_as_resolved": "0.95 eV"}, "conduction offset": {"bar": "missed, with a mean error in a change of 0.70 eV, against a bar of 0.35 and 1.42 for predicting no change", "least_change_taken_as_resolved": "0.95 eV"}}}, "known_limit": "Where our DFT code holds a lanthanide's 4f shell in the core, it uses pslibrary's PAW files with an added f projector. That projector was set by agreement with VASP, so a repeat in VASP isn't wholly independent. Our DFT code often warns that a k-mesh, which is shifted off Γ, lacks the crystal's symmetry. For 107 bulk crystals with that warning, the HSE06 gaps were within 0.1 eV of VASP's. Its effect on the slabs is untested.", "warnings": ["Spin–orbit coupling may close or invert Gd₃BiO₃'s gap, which these edges don't allow for, so they may be out by a few tenths of an eV.", "The 4f electrons of Gd are held in the core, as for a trivalent atom, by pslibrary's PAW files with an added f projector that was set by agreement with VASP.", "Nothing tests how far the two crystals would react in time, or whether this interface could be grown. Other faces, endings or oxygen contents can give very different values."], "caution": "Some of these results are doubtful; see the notes after them.", "substrate": {"formula": "CaF2", "space_group": "Fm-3m", "lattice_lengths_A": [5.427, 5.427, 5.427], "face": "(111)", "cells_in_the_ending": 1, "outer_planes_before_relaxing": "F, Ca at 0.8 Å, F at 1.6 Å", "on_the_relaxed_bare_face": "each element's outermost atom lies at a depth of 0.0 Å for F and 0.8 Å for Ca", "hse06_gap_eV": 9.49, "r2scan_rvv10_gap_without_spin_orbit_coupling_eV": 7.94, "spin_orbit_coupling_included": false, "bare_ionisation_energy_eV": 9.65, "bare_electron_affinity_eV": 0.16}, "film": {"formula": "Gd3BiO3", "space_group": "C2/m", "lattice_lengths_A": [13.196, 3.935, 11.794], "face": "(20-1)", "cells_in_the_ending": 1, "outer_planes_before_relaxing": "Bi, Gd at 0.6 Å, O at 0.9 Å, Gd at 1.6 Å", "on_the_relaxed_bare_face": "each element's outermost atom lies at a depth of 0.0 Å for Bi, 0.9 Å for Gd and 1.9 Å for O", "note": "The lattice lengths are the unstrained crystal's, and the bare levels the strained film's.", "hse06_gap_eV": 0.62, "r2scan_rvv10_gap_without_spin_orbit_coupling_eV": 0.48, "spin_orbit_coupling_included": true, "bare_ionisation_energy_eV": 4.0, "bare_electron_affinity_eV": 3.37}, "fit": "1 cell of Gd₃BiO₃(20-1) on 3 of CaF₂(111), with [010] along [10-1], in 38.3 Å² and 110 atoms; the film is strained by −2.5% and −4.1% in the plane and +2.9% along its normal", "values": {"valence_offset_eV": 8.42, "conduction_offset_eV": -0.46, "work_of_separation_J_per_m2": 1.08, "shortest_distance_across_A": 2.25, "interface_dipole_eV": 2.76, "alignment": "straddling (type I), with the lower conduction edge in Gd₃BiO₃ and the higher valence edge in Gd₃BiO₃"}, "standard_errors": {}, "definitions": {"valence_offset_eV": "The film's valence edge less the substrate's.", "conduction_offset_eV": "The film's conduction edge less the substrate's.", "work_of_separation_J_per_m2": "The energy to part the interface into two relaxed slabs, with the film still strained.", "shortest_distance_across_A": "The shortest distance between an atom of the substrate and one of the film.", "interface_dipole_eV": "How far joining raises the film's levels against the substrate's, from where a common vacuum level puts them."}, "search": ["the learned potential PET-MAD, with D3's dispersion, relaxed 32 placings, and has a work of separation of 1.69 J/m² for this one", "CaF₂ ends, before relaxing and in one cell of its face, in F, Ca at 0.8 Å, F at 1.6 Å", "Gd₃BiO₃ ends, before relaxing and in one cell of its face, in Bi, Gd at 0.6 Å, O at 0.9 Å, Gd at 1.6 Å", "the potential has no spin, and was given Y in place of Gd"], "other_endings": [], "bonding": "shortest distance across 2.25 Å (Gd–F, the film's atom first); contacts within 1.17 times their covalent radii and 0.7 Å of both atoms' shortest: Gd–F 10.5 per nm² at 2.25–2.89 Å, Bi–Ca 7.8 per nm² at 3.11–3.31 Å", "structure": {"cell_A": [[3.837, 0.0, 0.0], [-1.919, 9.97, 0.0], [0.0, 0.0, 60.48]], "symbols": "F Ca F F Ca F F Ca F F Ca F F Ca F F Ca F F Ca F F Ca F F Ca F F Ca F F Ca F F Ca F F Ca F F Ca F F Ca F F Ca F F Ca F F Ca F Bi Gd O Gd Gd O O O O Gd Gd O Gd Bi Bi Gd O Gd Gd O O O O Gd Gd O Gd Bi Bi Gd O Gd Gd O O O O Gd Gd O Gd Bi Bi Gd O Gd Gd O O O O Gd Gd O Gd Bi", "substrate_atoms": 54, "positions_from_the_learned_potential_A": [[0.0, 0.0, 7.64], [1.92, 1.11, 8.45], [0.0, 2.22, 9.24], [1.92, 1.11, 10.78], [-0.0, 2.21, 11.56], [1.92, 9.97, 12.35], [0.0, 2.22, 13.92], [0.0, 0.0, 14.71], [1.92, 1.11, 15.49], [0.0, 0.0, 17.06], [1.92, 1.11, 17.84], [0.0, 2.22, 18.62], [1.93, 1.09, 20.28], [0.0, 2.21, 20.93], [-1.88, 9.87, 21.88], [-0.0, 2.12, 23.33], [0.09, 0.02, 24.18], [2.18, 8.09, 25.61], [1.92, 3.33, 7.64], [0.0, 4.43, 8.45], [1.92, 5.54, 9.24], [0.0, 4.43, 10.78], [1.92, 5.54, 11.56], [1.92, 3.32, 12.35], [1.92, 5.54, 13.92], [1.92, 3.32, 14.71], [0.0, 4.43, 15.49], [1.92, 3.32, 17.06], [-0.0, 4.43, 17.84], [1.92, 5.54, 18.62], [-0.01, 4.45, 20.25], [1.91, 5.57, 20.91], [1.92, 3.37, 21.77], [1.86, 5.7, 23.42], [1.87, 3.42, 24.0], [-0.07, 4.36, 24.77], [0.0, 6.65, 7.64], [1.92, 7.75, 8.45], [0.0, 8.86, 9.24], [1.92, 7.75, 10.78], [-0.0, 8.86, 11.56], [0.0, 6.64, 12.35], [0.0, 8.86, 13.92], [-0.0, 6.65, 14.71], [1.92, 7.75, 15.49], [-0.0, 6.65, 17.06], [1.92, 7.75, 17.84], [0.0, 8.86, 18.62], [1.92, 7.76, 20.23], [0.02, 8.85, 20.93], [-0.03, 6.69, 21.84], [0.1, 8.85, 23.66], [-0.07, 6.57, 24.13], [0.33, 6.24, 26.38], [2.0, 4.24, 52.84], [2.0, 7.59, 51.88], [0.09, 7.32, 50.85], [0.08, 1.6, 51.04], [0.09, 5.09, 50.29], [2.0, 9.28, 50.51], [2.0, 1.25, 50.03], [0.09, 3.08, 49.46], [2.01, 5.15, 49.1], [0.09, 9.11, 49.32], [2.0, 2.86, 48.38], [0.09, 7.48, 47.67], [2.0, 6.37, 47.33], [0.08, 0.64, 46.82], [0.09, 4.26, 45.94], [0.09, 8.5, 45.42], [2.0, 7.4, 45.11], [2.0, 2.02, 44.35], [2.01, 5.64, 43.69], [0.09, 9.6, 43.48], [0.09, 1.8, 43.22], [2.0, 3.68, 42.78], [0.09, 5.85, 42.5], [-1.83, 9.82, 42.3], [0.08, 3.46, 41.65], [2.0, 8.06, 40.88], [0.08, 6.95, 40.57], [2.0, 1.22, 40.05], [2.0, 4.84, 39.18], [2.0, 9.08, 38.66], [0.09, 7.98, 38.35], [0.09, 2.6, 37.59], [0.09, 6.22, 36.93], [0.09, 0.21, 36.72], [2.0, 2.38, 36.46], [0.08, 4.26, 36.01], [2.0, 6.43, 35.74], [2.0, 0.43, 35.54], [2.0, 4.04, 34.89], [0.08, 8.64, 34.12], [2.0, 7.53, 33.81], [0.08, 1.8, 33.29], [0.09, 5.42, 32.42], [0.08, 9.66, 31.97], [2.0, 8.57, 31.61], [2.01, 3.21, 30.74], [2.0, 6.92, 29.98], [2.0, 0.89, 30.16], [0.09, 2.96, 29.65], [2.01, 4.8, 29.08], [0.07, 6.75, 28.93], [0.08, 0.86, 29.01], [0.09, 4.56, 28.08], [2.01, 8.67, 28.42], [0.08, 8.24, 27.31], [2.0, 1.6, 26.56]], "relaxed_positions_A": [[0.0, 0.0, 7.64], [1.92, 1.11, 8.45], [0.0, 2.22, 9.24], [1.92, 1.11, 10.78], [-0.0, 2.21, 11.56], [1.92, 9.97, 12.35], [0.0, 2.22, 13.92], [0.0, 0.0, 14.71], [1.92, 1.11, 15.49], [0.0, 0.0, 17.06], [1.92, 1.11, 17.84], [0.0, 2.22, 18.62], [1.93, 1.11, 20.2], [0.01, 2.21, 20.97], [-1.87, 9.91, 21.79], [-0.0, 2.1, 23.25], [0.09, 0.04, 24.22], [2.2, 7.98, 25.39], [1.92, 3.33, 7.64], [0.0, 4.43, 8.45], [1.92, 5.54, 9.24], [0.0, 4.43, 10.78], [1.92, 5.54, 11.56], [1.92, 3.32, 12.35], [1.92, 5.54, 13.92], [1.92, 3.32, 14.71], [0.0, 4.43, 15.49], [1.92, 3.32, 17.06], [0.0, 4.43, 17.84], [1.92, 5.54, 18.62], [-0.0, 4.44, 20.18], [1.91, 5.57, 20.95], [1.92, 3.37, 21.72], [1.88, 5.75, 23.31], [1.87, 3.39, 24.01], [-0.06, 4.4, 24.51], [0.0, 6.65, 7.64], [1.92, 7.75, 8.45], [0.0, 8.86, 9.24], [1.92, 7.75, 10.78], [-0.0, 8.86, 11.56], [0.0, 6.64, 12.35], [0.0, 8.86, 13.92], [0.0, 6.65, 14.71], [1.92, 7.75, 15.49], [0.0, 6.65, 17.06], [1.92, 7.75, 17.84], [0.0, 8.86, 18.62], [1.92, 7.76, 20.17], [0.03, 8.87, 21.0], [-0.02, 6.68, 21.73], [0.1, 8.86, 23.46], [-0.05, 6.61, 24.1], [0.3, 6.16, 26.3], [1.97, 4.22, 52.84], [1.97, 7.57, 51.87], [0.05, 7.3, 50.85], [0.05, 1.58, 51.04], [0.05, 5.07, 50.29], [1.97, 9.26, 50.51], [1.97, 1.23, 50.03], [0.05, 3.06, 49.45], [1.97, 5.13, 49.1], [0.05, 9.09, 49.32], [1.97, 2.84, 48.38], [0.05, 7.46, 47.67], [1.97, 6.35, 47.33], [0.05, 0.62, 46.81], [0.05, 4.24, 45.94], [0.05, 8.48, 45.42], [1.97, 7.38, 45.11], [1.97, 2.0, 44.34], [1.97, 5.62, 43.69], [0.05, 9.58, 43.48], [0.05, 1.78, 43.22], [1.97, 3.66, 42.77], [0.05, 5.83, 42.5], [-1.87, 9.8, 42.3], [0.05, 3.44, 41.65], [1.97, 8.04, 40.88], [0.05, 6.93, 40.57], [1.97, 1.2, 40.05], [1.97, 4.82, 39.18], [1.97, 9.06, 38.65], [0.05, 7.96, 38.35], [0.05, 2.58, 37.58], [0.05, 6.2, 36.92], [0.05, 0.19, 36.72], [1.97, 2.36, 36.46], [0.05, 4.24, 36.01], [1.97, 6.41, 35.74], [1.97, 0.41, 35.53], [1.97, 4.02, 34.89], [0.05, 8.62, 34.11], [1.97, 7.51, 33.81], [0.05, 1.78, 33.29], [0.05, 5.4, 32.41], [0.05, 9.65, 31.97], [1.97, 8.57, 31.56], [1.97, 3.18, 30.82], [1.96, 6.86, 30.04], [1.97, 0.85, 30.1], [0.05, 2.93, 29.64], [1.97, 4.75, 29.08], [0.03, 6.69, 28.9], [0.05, 0.83, 28.94], [0.05, 4.49, 28.08], [1.96, 8.59, 28.34], [0.03, 8.17, 27.29], [1.98, 1.5, 26.47]], "largest_force_eV_per_A": 0.027}, "notes_on_the_results": {"warnings": ["The slab of Gd₃BiO₃ carries a field, by which its levels are put 0.20 eV lower at the interface than in its middle. The values are less sure for that.", "In the slab of Gd₃BiO₃, the elements' potentials have shifted from the bulk's by amounts that differ by 0.26 eV, and their mean places its edges.", "Alone, the slab of Gd₃BiO₃ has states deep in its gap, as a face that isn't fully reconstructed does. Its bare levels, the dipole and the work may therefore be far from a real surface's, and so may the line-up where the crystals hardly bond.", "The joined cell has next to no gap in r²SCAN, so the offsets depend on how the states there are filled.", "The joined cell has rearranged, moving an atom of F in CaF₂ by 3.5 Å, and another search could end elsewhere.", "The crystals have begun to react or mix, and the values include that. These atoms have lost at least half of their shortest bonds to their own crystal, and are bonded to the other: 1 F of CaF₂ (from Ca to Gd)."]}, "run_times": ["structure search with the learned potential PET-MAD and D3 (110 atoms): 202 s on 16 vCPUs (AMD EPYC).", "r²SCAN+rVV10 potentials and edges of a bulk crystal in our DFT code (3 atoms): 9 s on 16 vCPUs (Intel Xeon).", "HSE06 band edges of a bulk crystal in our DFT code (3 atoms): 5 s on 16 vCPUs (Intel Xeon).", "r²SCAN+rVV10 potentials and edges of a bulk crystal in our DFT code (14 atoms): 13 s on 16 vCPUs (Intel Xeon).", "HSE06 band edges of a bulk crystal in our DFT code (14 atoms): 165 s on 16 vCPUs (Intel Xeon).", "r²SCAN+rVV10 relaxation of a slab in our DFT code, 2 runs (56 to 110 atoms): 521 to 4,181 s each on 16 vCPUs (Intel Xeon).", "r²SCAN+rVV10 single point of a slab in our DFT code, 2 runs (56 to 110 atoms): 131 to 857 s each on 16 vCPUs (Intel Xeon).", "r²SCAN+rVV10 relaxation of a slab in our DFT code (54 atoms): 73 s on 16 vCPUs (Intel Xeon).", "r²SCAN+rVV10 single point of a slab in our DFT code (54 atoms): 34 s on 16 vCPUs (Intel Xeon)."]}